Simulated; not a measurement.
{"formula": "CmNbO4", "space_group": "P2/c", "property": "Bader charges", "method": {"name": "r²SCAN, with Bader's analysis of the density", "program": "our DFT code", "known_error": "In our tests on over 100 crystals, our DFT code's and VASP's mean charges of an element differed by 0.01 e in the median, and by about 0.3 e at most, in perchlorates, where our DFT code's match a calculation with all the electrons."}, "notes": ["Sites are numbered by element in the order of the structure's list, and are given only where an element's atoms differ by 0.05 e or more.", "A Bader charge is not an oxidation state: in a salt it's usually smaller, and in an alloy it also counts how the atoms share the space.", "Our own script averages the atoms' charges, and gives any maximum of the density on a bond between two like atoms of a non-metal or metalloid to those atoms.", "The values leave out spin–orbit coupling.", "The remaining notes are on the crystal's structure and ground state.", "Nearly all the compounds of Cm from which the hull is built are copies of like elements' compounds, so a missing competing phase is likelier than usual.", "In a wide-gap oxide of Ti, V, Nb, Ta, Mo or W, the gap in r²SCAN is typically 0 to 15% below the measured edge of absorption, by our tests.", "With spin–orbit coupling a gap in r²SCAN is usually too narrow, so it needn't be nearer the real one than the gap without.", "r²SCAN can choose the wrong magnetic order, or give one to a crystal that really has none."], "values": {"mean_charges_e": {"Cm": 2.2, "Nb": 2.81, "O": -1.25}, "charges_of_unlike_sites_e": {"O1": -1.21, "O2": -1.3}, "mean_basin_volumes_Å3": {"Cm": 16.2, "Nb": 9.5, "O": 13.1}}, "structure": {"cell": {"a": 5.211, "b": 5.574, "c": 5.419, "beta": 95.84}, "sites": [["Cm", "2e", 0, 0.2398, 0.25], ["Nb", "2f", 0.5, 0.6963, 0.25], ["O", "4g", 0.258, 0.0886, 0.6045], ["O", "4g", 0.2701, 0.4391, 0.9819]], "relaxed_in": "r²SCAN", "starting_structure": "a guess, made by putting other elements into another crystal's structure, with its cell estimated from like compounds, by learned potentials and a fit to DFT's volumes"}, "ground_state": {"method": "r²SCAN", "program": "our DFT code", "energy_above_hull_meV_per_atom": 0, "magnetic_order": "antiferromagnetic"}, "run_times": {"this_property": ["Our DFT code, r²SCAN single point with Bader charges (24 atoms, 128 k-points, spin-polarised): 38 s on 16 vCPUs (Intel Xeon)."]}}